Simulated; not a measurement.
{"material": "Pmn2₁ Cu₂CdSiSe₄(010) on Cmcm BaZnOS(001)", "family": "junctions of semiconductors and insulators", "design": {"substrate": "BaZnOS", "film": "Cu2CdSiSe4", "fit": 1}, "method": "One abrupt interface between two stoichiometric slabs in vacuum, at 0 K, with the film strained to the substrate. Indices are on the axes of each space group's standard setting. Each crystal was relaxed beforehand in r²SCAN+rVV10 in VASP. The learned potential PET-MAD ranked its faces and endings, and with D3 chose the arrangement, and but for magnetic metals and some other magnets set the film's thinning and inner displacements and each slab's far face, which DFT holds as they are. r²SCAN+rVV10 in our DFT code (PAW, 480 eV, dipole correction) relaxed up to 6 Å on each side of the interface, and the same atoms of each slab alone, for up to three pairs of endings. The values are those of the pair with the highest work of separation less the cost of its two cuts, which is the potential's less what the bare slabs gain in DFT. Band edges are those of the unstrained bulk crystals in HSE06, plus any spin–orbit shift from r²SCAN in VASP, lined up by the atoms' potentials in each slab's middle, and followed to the interface along any field there.", "check_against_measurements": {"summary": "The valence offsets were compared with published measurements on 103 pairs, whatever face was measured, and the conduction offsets on 40, many of them derived from measured gaps. They were 0.91 and 0.93 eV off (root mean square). Half of the valence offsets were within 0.38 eV, but 19 missed by over 1 eV, and the worst by 3.9 eV. Sorted afterwards, those with a face that is said to be made neutral by a partly filled plane, or with a warning of a field, did no better than predicting no change, and those with a gap of over 6 eV were about 1.2 eV off. The work and the dipole are unchecked. About a fifth of the library was added after this comparison: most of its magnets, ordered alloys and semimetals, every crystal of over 24 atoms, and those with Pr, Nd or a noble gas.", "properties": {"valence offset": {"bar": "missed, with a mean error in a change of 0.92 eV, against a bar of 0.35 and 1.76 for predicting no change", "least_change_taken_as_resolved": "0.95 eV"}, "conduction offset": {"bar": "missed, with a mean error in a change of 0.70 eV, against a bar of 0.35 and 1.42 for predicting no change", "least_change_taken_as_resolved": "0.95 eV"}}}, "known_limit": "Our DFT code often warns that a k-mesh, which is shifted off Γ, lacks the crystal's symmetry. For 107 bulk crystals with that warning, the HSE06 gaps were within 0.1 eV of VASP's. Its effect on the slabs is untested.", "warnings": ["Nothing tests how far the two crystals would react in time, or whether this interface could be grown. Other faces, endings or oxygen contents can give very different values."], "caution": "Some of these results are doubtful; see the notes after them.", "substrate": {"formula": "BaZnOS", "space_group": "Cmcm", "lattice_lengths_A": [3.932, 12.838, 6.094], "face": "(001)", "cells_in_the_ending": 2, "outer_planes_before_relaxing": "BaZnS, O₂ at 1.5 Å", "on_the_relaxed_bare_face": "each element's outermost atom lies at a depth of 0.0 Å for S, 0.6 Å for Ba, 0.6 Å for Zn and 1.7 Å for O", "hse06_gap_eV": 3.38, "r2scan_rvv10_gap_without_spin_orbit_coupling_eV": 2.62, "spin_orbit_coupling_included": true, "bare_ionisation_energy_eV": 4.81, "bare_electron_affinity_eV": 1.43}, "film": {"formula": "Cu2CdSiSe4", "space_group": "Pmn2_1", "lattice_lengths_A": [7.989, 6.775, 6.556], "face": "(010)", "cells_in_the_ending": 1, "outer_planes_before_relaxing": "Cu₂Se₂, SiSe at 1.0 Å, CdSe at 1.3 Å", "on_the_relaxed_bare_face": "each element's outermost atom lies at a depth of 0.0 Å for Se, 0.9 Å for Cu, 1.2 Å for Si and 1.4 Å for Cd", "note": "The lattice lengths are the unstrained crystal's, and the bare levels the strained film's.", "hse06_gap_eV": 1.57, "r2scan_rvv10_gap_without_spin_orbit_coupling_eV": 0.8, "spin_orbit_coupling_included": true, "bare_ionisation_energy_eV": 5.56, "bare_electron_affinity_eV": 3.99}, "fit": "2 cells of Cu₂CdSiSe₄(010) on 4 of BaZnOS(001), with [100] along [100], in 101.0 Å² and 224 atoms; the film is strained by −1.6% and −2.1% in the plane and +2.0% along its normal", "values": {"valence_offset_eV": -0.08, "conduction_offset_eV": -1.88, "work_of_separation_J_per_m2": 0.49, "shortest_distance_across_A": 2.26, "interface_dipole_eV": 0.67, "alignment": "between types I and II, as the two valence edges are nearly level"}, "standard_errors": {}, "definitions": {"valence_offset_eV": "The film's valence edge less the substrate's.", "conduction_offset_eV": "The film's conduction edge less the substrate's.", "work_of_separation_J_per_m2": "The energy to part the interface into two relaxed slabs, with the film still strained.", "shortest_distance_across_A": "The shortest distance between an atom of the substrate and one of the film.", "interface_dipole_eV": "How far joining raises the film's levels against the substrate's, from where a common vacuum level puts them."}, "search": ["the learned potential PET-MAD, with D3's dispersion, relaxed 32 placings, and has a work of separation of 0.55 J/m² for this one", "BaZnOS(001) is made neutral by a partly filled outer plane, and ends, before relaxing and in 2 cells of its face, in BaZnS, O₂ at 1.5 Å", "Cu₂CdSiSe₄ ends, before relaxing and in one cell of its face, in Cu₂Se₂, SiSe at 1.0 Å, CdSe at 1.3 Å"], "other_endings": [], "bonding": "shortest distance across 2.26 Å (Cu–S, the film's atom first); contacts within 1.17 times their covalent radii and 0.7 Å of both atoms' shortest: Cu–S 2.0 per nm² at 2.26 Å, Se–Ba 4.0 per nm² at 3.38–3.51 Å", "structure": {"cell_A": [[7.864, 0.0, 0.0], [0.0, 12.838, 0.0], [0.0, 0.0, 60.48]], "symbols": "Ba Zn S O O Ba Zn S Ba Zn S O O Ba Zn S Ba Zn S O O Ba Zn S Ba Zn S O O Ba Zn S Ba Zn S O O Ba Zn S Ba Zn S O O Ba Zn S Ba Zn S O O Ba Zn S Ba Zn S O O Ba Zn S Ba Zn S O O Ba Zn S Ba Zn S O O Ba Zn S Ba Zn S O O Ba Zn S Ba Zn S O O Ba Zn S Se Se Cu Cu Se Si Cd Se Se Cd Si Se Cu Cu Se Se Se Se Cu Cu Se Si Cd Se Se Cd Si Se Cu Cu Se Se Se Se Cu Cu Se Si Cd Se Se Cd Si Se Cu Cu Se Se Se Se Cu Cu Se Si Cd Se Se Cd Si Se Cu Cu Se Se Se Se Cu Cu Se Si Cd Se Se Cd Si Se Cu Cu Se Se Se Se Cu Cu Se Si Cd Se Se Cd Si Se Cu Cu Se Se Se Se Cu Cu Se Si Cd Se Se Cd Si Se Cu Cu Se Se Se Se Cu Cu Se Si Cd Se Se Cd Si Se Cu Cu Se Se", "substrate_atoms": 96, "positions_from_the_learned_potential_A": [[7.86, 7.71, 7.55], [3.93, 11.32, 7.53], [1.96, 10.24, 6.96], [7.86, 12.43, 9.01], [1.96, 6.51, 8.68], [1.97, 11.47, 10.37], [1.96, 7.62, 10.31], [7.86, 8.87, 10.34], [3.94, 4.92, 10.3], [0.0, 1.18, 10.14], [1.97, 2.44, 10.18], [7.86, 0.07, 11.88], [1.96, 6.35, 11.78], [0.0, 7.79, 13.35], [3.93, 11.57, 13.35], [1.97, 10.35, 13.35], [1.97, 1.37, 13.35], [1.97, 5.16, 13.35], [3.93, 3.94, 13.35], [0.0, 0.0, 14.87], [1.97, 6.42, 14.87], [1.97, 11.47, 16.39], [1.97, 7.68, 16.39], [0.0, 8.9, 16.39], [3.93, 5.05, 16.39], [0.0, 1.26, 16.39], [1.97, 2.48, 16.39], [0.0, 0.0, 17.92], [1.97, 6.42, 17.92], [0.0, 7.79, 19.44], [3.93, 11.57, 19.44], [1.97, 10.35, 19.44], [1.97, 1.37, 19.44], [1.97, 5.16, 19.44], [3.93, 3.94, 19.44], [7.86, 12.82, 20.95], [1.96, 6.49, 20.9], [1.97, 11.37, 22.5], [1.97, 7.61, 22.64], [7.86, 8.85, 22.6], [3.94, 5.04, 22.42], [0.01, 1.22, 22.47], [1.97, 2.46, 22.48], [0.02, 0.0, 24.01], [1.97, 6.03, 23.78], [1.97, 1.12, 25.3], [1.97, 4.97, 25.28], [3.91, 3.83, 25.78], [3.93, 7.71, 7.55], [7.86, 11.32, 7.53], [5.89, 10.24, 6.96], [3.93, 12.43, 9.01], [5.89, 6.51, 8.68], [5.9, 11.47, 10.37], [5.9, 7.62, 10.31], [3.93, 8.87, 10.34], [0.0, 4.92, 10.3], [3.93, 1.18, 10.14], [5.9, 2.44, 10.18], [3.93, 0.07, 11.88], [5.89, 6.35, 11.78], [3.93, 7.79, 13.35], [7.86, 11.57, 13.35], [5.9, 10.35, 13.35], [5.9, 1.37, 13.35], [5.9, 5.16, 13.35], [0.0, 3.94, 13.35], [3.93, 0.0, 14.87], [5.9, 6.42, 14.87], [5.9, 11.47, 16.39], [5.9, 7.68, 16.39], [3.93, 8.9, 16.39], [7.86, 5.05, 16.39], [3.93, 1.26, 16.39], [5.9, 2.48, 16.39], [3.93, 0.0, 17.92], [5.9, 6.42, 17.92], [3.93, 7.79, 19.44], [7.86, 11.57, 19.44], [5.9, 10.35, 19.44], [5.9, 1.37, 19.44], [5.9, 5.16, 19.44], [0.0, 3.94, 19.44], [3.93, 12.82, 20.95], [5.9, 6.49, 20.9], [5.9, 11.37, 22.49], [5.9, 7.6, 22.65], [3.94, 8.85, 22.6], [0.0, 5.04, 22.42], [3.93, 1.22, 22.47], [5.9, 2.46, 22.46], [3.92, 0.0, 24.01], [5.9, 6.01, 23.79], [5.9, 1.15, 25.26], [5.9, 5.0, 25.33], [0.02, 3.83, 25.78], [0.19, 10.27, 53.52], [3.76, 10.27, 53.52], [7.85, 12.39, 52.6], [3.95, 12.39, 52.6], [1.97, 0.82, 52.59], [1.98, 9.53, 52.31], [5.91, 9.74, 52.09], [5.9, 0.61, 51.91], [1.99, 10.13, 50.08], [1.97, 12.78, 50.06], [5.9, 12.75, 49.74], [5.91, 10.48, 49.58], [0.06, 3.1, 48.8], [3.91, 3.08, 48.78], [7.7, 0.73, 48.63], [4.1, 0.72, 48.63], [0.17, 10.35, 46.53], [3.77, 10.36, 46.52], [7.83, 12.71, 46.37], [3.99, 12.73, 46.35], [1.98, 0.86, 45.54], [1.97, 9.55, 45.36], [5.91, 9.58, 45.16], [5.92, 0.53, 45.09], [1.99, 10.16, 43.14], [1.97, 12.79, 43.08], [5.9, 12.76, 42.88], [5.91, 10.49, 42.7], [0.06, 3.1, 41.89], [3.91, 3.08, 41.87], [7.7, 0.73, 41.72], [4.1, 0.72, 41.71], [0.17, 10.35, 39.61], [3.77, 10.36, 39.61], [7.83, 12.71, 39.46], [3.99, 12.73, 39.44], [1.98, 0.86, 38.63], [1.97, 9.55, 38.45], [5.91, 9.58, 38.25], [5.92, 0.53, 38.18], [1.99, 10.16, 36.23], [1.97, 12.79, 36.17], [5.9, 12.76, 35.97], [5.91, 10.49, 35.79], [0.06, 3.1, 34.97], [3.91, 3.08, 34.96], [7.7, 0.73, 34.81], [4.1, 0.72, 34.8], [0.17, 10.35, 32.7], [3.77, 10.36, 32.7], [7.83, 12.7, 32.56], [4.0, 12.71, 32.54], [1.98, 0.91, 31.86], [1.97, 9.51, 31.6], [5.9, 9.61, 31.25], [5.92, 0.52, 31.31], [1.97, 10.17, 29.41], [1.97, 12.79, 29.48], [5.91, 12.74, 29.12], [5.9, 10.49, 28.67], [0.03, 3.16, 27.94], [3.9, 3.17, 27.95], [7.74, 0.72, 28.03], [4.07, 0.73, 28.04], [0.19, 3.85, 53.52], [3.76, 3.85, 53.52], [7.85, 5.97, 52.6], [3.95, 5.97, 52.6], [1.97, 7.24, 52.59], [1.98, 3.11, 52.31], [5.91, 3.32, 52.09], [5.9, 7.03, 51.91], [1.99, 3.71, 50.08], [1.97, 6.36, 50.06], [5.9, 6.33, 49.74], [5.91, 4.06, 49.58], [0.06, 9.52, 48.8], [3.91, 9.49, 48.78], [7.7, 7.15, 48.63], [4.1, 7.14, 48.63], [0.17, 3.93, 46.53], [3.77, 3.94, 46.52], [7.83, 6.29, 46.37], [3.99, 6.31, 46.35], [1.98, 7.28, 45.54], [1.97, 3.14, 45.36], [5.91, 3.16, 45.16], [5.92, 6.95, 45.09], [1.99, 3.74, 43.14], [1.97, 6.37, 43.08], [5.9, 6.34, 42.88], [5.91, 4.07, 42.7], [0.06, 9.52, 41.89], [3.91, 9.49, 41.87], [7.7, 7.15, 41.72], [4.1, 7.14, 41.71], [0.17, 3.93, 39.61], [3.77, 3.94, 39.61], [7.83, 6.29, 39.46], [3.99, 6.31, 39.44], [1.98, 7.28, 38.63], [1.97, 3.14, 38.45], [5.91, 3.16, 38.25], [5.92, 6.95, 38.18], [1.99, 3.74, 36.23], [1.97, 6.37, 36.17], [5.9, 6.34, 35.97], [5.91, 4.07, 35.79], [0.06, 9.52, 34.97], [3.91, 9.49, 34.96], [7.7, 7.15, 34.81], [4.1, 7.14, 34.8], [0.17, 3.93, 32.7], [3.77, 3.94, 32.7], [7.79, 6.3, 32.53], [4.03, 6.31, 32.52], [1.98, 7.24, 31.72], [1.97, 3.17, 31.52], [5.9, 3.17, 31.38], [5.92, 6.98, 31.22], [1.97, 3.74, 29.29], [1.98, 6.41, 29.21], [5.91, 6.33, 29.0], [5.9, 4.05, 28.96], [7.84, 9.18, 28.7], [3.96, 9.19, 28.7], [7.69, 7.07, 27.78], [4.12, 7.07, 27.78]], "relaxed_positions_A": [[7.86, 7.71, 7.55], [3.93, 11.32, 7.53], [1.96, 10.24, 6.96], [7.86, 12.43, 9.01], [1.96, 6.51, 8.68], [1.97, 11.47, 10.37], [1.96, 7.62, 10.31], [7.86, 8.87, 10.34], [3.94, 4.92, 10.3], [0.0, 1.18, 10.14], [1.97, 2.44, 10.18], [7.86, 0.07, 11.88], [1.96, 6.35, 11.78], [0.0, 7.79, 13.35], [3.93, 11.57, 13.35], [1.97, 10.35, 13.35], [1.97, 1.37, 13.35], [1.97, 5.16, 13.35], [3.93, 3.94, 13.35], [0.0, 0.0, 14.87], [1.97, 6.42, 14.87], [1.97, 11.47, 16.39], [1.97, 7.68, 16.39], [0.0, 8.9, 16.39], [3.93, 5.05, 16.39], [0.0, 1.26, 16.39], [1.97, 2.48, 16.39], [0.0, 0.0, 17.92], [1.97, 6.42, 17.92], [0.0, 7.79, 19.44], [3.93, 11.57, 19.44], [1.97, 10.35, 19.44], [1.97, 1.37, 19.44], [1.97, 5.16, 19.44], [3.93, 3.94, 19.44], [7.87, 12.79, 20.97], [1.97, 6.49, 20.9], [1.97, 11.35, 22.47], [1.97, 7.61, 22.63], [7.86, 8.84, 22.65], [3.93, 5.04, 22.39], [0.01, 1.21, 22.47], [1.97, 2.47, 22.49], [0.02, 0.01, 24.02], [1.97, 6.01, 23.77], [1.97, 1.11, 25.28], [1.97, 4.92, 25.23], [3.91, 3.83, 25.82], [3.93, 7.71, 7.55], [7.86, 11.32, 7.53], [5.89, 10.24, 6.96], [3.93, 12.43, 9.01], [5.89, 6.51, 8.68], [5.9, 11.47, 10.37], [5.9, 7.62, 10.31], [3.93, 8.87, 10.34], [0.0, 4.92, 10.3], [3.93, 1.18, 10.14], [5.9, 2.44, 10.18], [3.93, 0.07, 11.88], [5.89, 6.35, 11.78], [3.93, 7.79, 13.35], [7.86, 11.57, 13.35], [5.9, 10.35, 13.35], [5.9, 1.37, 13.35], [5.9, 5.16, 13.35], [0.0, 3.94, 13.35], [3.93, 0.0, 14.87], [5.9, 6.42, 14.87], [5.9, 11.47, 16.39], [5.9, 7.68, 16.39], [3.93, 8.9, 16.39], [7.86, 5.05, 16.39], [3.93, 1.26, 16.39], [5.9, 2.48, 16.39], [3.93, 0.0, 17.92], [5.9, 6.42, 17.92], [3.93, 7.79, 19.44], [7.86, 11.57, 19.44], [5.9, 10.35, 19.44], [5.9, 1.37, 19.44], [5.9, 5.16, 19.44], [0.0, 3.94, 19.44], [3.93, 12.79, 20.97], [5.9, 6.48, 20.91], [5.9, 11.35, 22.47], [5.9, 7.6, 22.65], [3.94, 8.84, 22.65], [-0.0, 5.04, 22.39], [3.93, 1.21, 22.47], [5.9, 2.46, 22.47], [3.92, 0.01, 24.02], [5.9, 5.99, 23.78], [5.9, 1.13, 25.24], [5.9, 4.94, 25.28], [0.02, 3.83, 25.82], [0.19, 10.27, 53.57], [3.76, 10.27, 53.57], [7.85, 12.38, 52.65], [3.95, 12.38, 52.64], [1.97, 0.82, 52.64], [1.98, 9.53, 52.36], [5.91, 9.73, 52.14], [5.9, 0.6, 51.95], [1.99, 10.12, 50.12], [1.96, 12.78, 50.11], [5.9, 12.75, 49.79], [5.91, 10.47, 49.63], [0.06, 3.1, 48.84], [3.91, 3.07, 48.83], [7.7, 0.73, 48.68], [4.1, 0.71, 48.67], [0.17, 10.34, 46.57], [3.77, 10.35, 46.57], [7.83, 12.7, 46.41], [3.99, 12.73, 46.4], [1.98, 0.86, 45.59], [1.97, 9.55, 45.41], [5.91, 9.58, 45.21], [5.92, 0.52, 45.14], [1.99, 10.15, 43.19], [1.97, 12.78, 43.13], [5.9, 12.76, 42.93], [5.91, 10.48, 42.75], [0.06, 3.1, 41.93], [3.91, 3.07, 41.92], [7.7, 0.73, 41.76], [4.1, 0.71, 41.76], [0.17, 10.34, 39.66], [3.77, 10.35, 39.66], [7.83, 12.7, 39.5], [3.99, 12.73, 39.49], [1.98, 0.86, 38.67], [1.97, 9.55, 38.49], [5.91, 9.58, 38.3], [5.92, 0.52, 38.23], [1.99, 10.15, 36.28], [1.97, 12.78, 36.22], [5.9, 12.76, 36.02], [5.91, 10.48, 35.83], [0.06, 3.1, 35.02], [3.91, 3.07, 35.01], [7.7, 0.73, 34.85], [4.1, 0.71, 34.85], [0.17, 10.34, 32.75], [3.77, 10.35, 32.75], [7.84, 12.7, 32.61], [3.98, 12.71, 32.59], [1.97, 0.89, 31.87], [1.97, 9.51, 31.63], [5.9, 9.58, 31.32], [5.91, 0.5, 31.37], [1.97, 10.18, 29.43], [1.97, 12.82, 29.47], [5.9, 12.75, 29.17], [5.9, 10.48, 28.78], [0.01, 3.15, 27.98], [3.93, 3.15, 27.98], [7.73, 0.71, 28.06], [4.08, 0.71, 28.06], [0.19, 3.85, 53.57], [3.76, 3.85, 53.57], [7.85, 5.96, 52.65], [3.95, 5.96, 52.64], [1.97, 7.24, 52.64], [1.98, 3.11, 52.36], [5.91, 3.31, 52.14], [5.9, 7.02, 51.95], [1.99, 3.71, 50.12], [1.96, 6.36, 50.11], [5.9, 6.33, 49.79], [5.91, 4.06, 49.63], [0.06, 9.52, 48.84], [3.91, 9.49, 48.83], [7.7, 7.15, 48.68], [4.1, 7.13, 48.67], [0.17, 3.93, 46.57], [3.77, 3.94, 46.57], [7.83, 6.28, 46.41], [3.99, 6.31, 46.4], [1.98, 7.27, 45.59], [1.97, 3.13, 45.41], [5.91, 3.16, 45.21], [5.92, 6.94, 45.14], [1.99, 3.73, 43.19], [1.97, 6.37, 43.13], [5.9, 6.34, 42.93], [5.91, 4.06, 42.75], [0.06, 9.52, 41.93], [3.91, 9.49, 41.92], [7.7, 7.15, 41.76], [4.1, 7.13, 41.76], [0.17, 3.93, 39.66], [3.77, 3.94, 39.66], [7.83, 6.28, 39.5], [3.99, 6.31, 39.49], [1.98, 7.27, 38.67], [1.97, 3.13, 38.49], [5.91, 3.16, 38.3], [5.92, 6.94, 38.23], [1.99, 3.73, 36.28], [1.97, 6.37, 36.22], [5.9, 6.34, 36.02], [5.91, 4.06, 35.83], [0.06, 9.52, 35.02], [3.91, 9.49, 35.01], [7.7, 7.15, 34.85], [4.1, 7.13, 34.85], [0.17, 3.93, 32.75], [3.77, 3.94, 32.75], [7.82, 6.29, 32.58], [4.0, 6.3, 32.57], [1.97, 7.23, 31.73], [1.97, 3.16, 31.56], [5.9, 3.15, 31.43], [5.91, 6.95, 31.29], [1.97, 3.7, 29.33], [1.97, 6.36, 29.22], [5.91, 6.33, 29.06], [5.9, 4.05, 29.01], [7.84, 9.2, 28.73], [3.96, 9.2, 28.73], [7.69, 7.08, 27.83], [4.12, 7.08, 27.83]], "largest_force_eV_per_A": 0.042}, "notes_on_the_results": {"warnings": ["BaZnOS's bare levels, and so the dipole, are those of its partly filled plane, and may be far from a real surface's. So may the line-up, where the crystals hardly bond."]}, "run_times": ["structure search with the learned potential PET-MAD and D3 (224 atoms): 334 s on 16 vCPUs (AMD EPYC).", "r²SCAN+rVV10 potentials and edges of a bulk crystal in our DFT code, 2 runs (8 to 16 atoms): 7 to 9 s each on 16 vCPUs (AMD EPYC, Intel Xeon).", "HSE06 band edges of a bulk crystal in our DFT code, 2 runs (8 to 16 atoms): 10 to 16 s each on 16 vCPUs (AMD EPYC).", "r²SCAN+rVV10 relaxation of a slab in our DFT code, 3 runs (96 to 224 atoms): 72 to 1,279 s each on 16 vCPUs (AMD EPYC).", "r²SCAN+rVV10 single point of a slab in our DFT code (224 atoms): 418 s on 60 vCPUs (AMD EPYC).", "r²SCAN+rVV10 single point of a slab in our DFT code, 2 runs (96 to 128 atoms): 54 to 306 s each on 16 vCPUs (AMD EPYC, Intel Xeon)."]}